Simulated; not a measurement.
{"step": "CNH2* → NH2* + C*", "face": "hexagonal MoSi₂(10-11)", "method": "r²SCAN+rVV10 single points in two plane-wave PAW programs, our DFT code and VASP 6.6.1 (at 600 eV, mostly on its GW or hard potentials, with real-space projectors and from a rough start in RPBE), on a saddle and the minima on its two sides, as rev-vdW-DF2 made them from a learned potential's path. They share the slab of 60 atoms, the k-mesh and the smearing. Both values are without spin, so that they can be compared. rev-vdW-DF2 found no moment at the saddle, though r²SCAN may have a lower, magnetic state. The minima needn't be the lowest states of the reactants and products, and a star marks what is adsorbed. This tests the programs, and says nothing of the functional's own error.", "bonded": {"before": "C to 1 Mo and 2 Si; N to 1 Mo", "top": "C to 1 Mo and 2 Si; N to 1 Mo and 1 Si", "after": "C to 1 Mo and 2 Si; N to 1 Mo and 1 Si"}, "top_above_the_minimum_before_it_eV": {"our DFT code": 1.326, "VASP": 1.328, "difference": "0.002 eV, 0.2% of their mean size"}, "top_above_the_minimum_after_it_eV": {"our DFT code": 1.199, "VASP": 1.197, "difference": "0.002 eV, 0.2% of their mean size"}, "run_times": ["r²SCAN+rVV10 single point on a slab in our DFT code, with a search for lower electronic states, 3 runs (64 atoms): 96 to 233 s each on 16 vCPUs (Intel Xeon)."]}